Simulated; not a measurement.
{"formula": "Hf2MoO4(PO4)2", "space_group": "Pbcn", "property": "Bader charges", "method": {"name": "r²SCAN, with Bader's analysis of the density", "program": "our DFT code", "known_error": "In our tests on over 100 crystals, our DFT code's and VASP's mean charges of an element differed by 0.01 e in the median, and by about 0.3 e at most, in perchlorates, where our DFT code's match a calculation with all the electrons."}, "notes": ["Sites are numbered by element in the order of the structure's list, and are given only where an element's atoms differ by 0.05 e or more.", "A Bader charge is not an oxidation state: in a salt it's usually smaller, and in an alloy it also counts how the atoms share the space.", "Our own script averages the atoms' charges, and gives any maximum of the density on a bond between two like atoms of a non-metal or metalloid to those atoms.", "The values leave out spin–orbit coupling.", "The remaining notes are on the crystal's structure and ground state.", "In a wide-gap oxide of Ti, V, Nb, Ta, Mo or W, the gap in r²SCAN is typically 0 to 15% below the measured edge of absorption, by our tests."], "values": {"mean_charges_e": {"Hf": 2.85, "Mo": 2.8, "P": 3.93, "O": -1.36}, "charges_of_unlike_sites_e": {"O1": -1.53, "O2": -1.07, "O3": -1.06, "O4": -1.51, "O5": -1.5, "O6": -1.51}, "mean_basin_volumes_Å3": {"Hf": 10.0, "Mo": 11.6, "P": 2.7, "O": 17.7}}, "structure": {"cell": {"a": 12.316, "b": 9.174, "c": 9.339}, "sites": [["Hf", "8d", 0.13, 0.2263, 0.0479], ["Mo", "4c", 0, 0.5382, 0.25], ["P", "8d", 0.1439, 0.1163, 0.3945], ["O", "8d", 0.028, 0.1701, 0.4167], ["O", "8d", 0.0698, 0.3502, 0.8728], ["O", "8d", 0.0939, 0.4261, 0.1603], ["O", "8d", 0.1517, 0.0467, 0.9279], ["O", "8d", 0.1772, 0.1412, 0.2379], ["O", "8d", 0.2201, 0.1996, 0.4945]], "relaxed_in": "r²SCAN", "starting_structure": "a guess, made by putting other elements into another crystal's structure, and relaxing or resizing it with learned potentials"}, "ground_state": {"method": "r²SCAN", "program": "our DFT code", "energy_above_hull_meV_per_atom": 0, "magnetic_order": "none"}, "notes_on_the_results": {"notes": ["The basins leave out 6% of the cell, where the density is under 0.001 electrons per bohr³."]}, "run_times": {"this_property": ["Our DFT code, r²SCAN single point with Bader charges (68 atoms, 36 k-points): 53 s on 16 vCPUs (AMD EPYC)."]}}